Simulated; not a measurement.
{"reaction": "MoO2Br2 + Si(OH)(NH2)3 → MoO2(OSi(NH2)3)Br + HBr", "site": "Si(OH)(NH2)3 stands for a silanol on nitride. The surface is silicon nitride.", "what": "Exchange. It breaks Mo–Br and H–O, and makes Mo–O and H–Br.", "about": "In area-selective deposition, unwanted growth often starts at a few sites or flaws of the surface that should stay bare. This is one first reaction at such a site, of a precursor, a fragment of one, an inhibitor, a co-reactant or a by-product. The second reactant is a small molecule that stands for one site of a surface, and its other groups only cap the bonds that would go on into the solid. It's free in the gas, so it lacks the solid's stiffness, crowding and neighbouring sites, and a cap that bends round and binds can set a value or a trend. Each molecule is taken as a monomer, though some dimerise, as many of Al's do. The entropies and rates are those of two free molecules, so they don't give a chance of sticking to a surface. The reaction was listed by rule, so the same pair may react faster in another way, and its molecules may never have been made. A complex may be held by a cap, and needn't be the lowest. Formulas show which atoms were joined at the start, and no multiple bonds.", "method": {"program": "PySCF 2.15.1, in Gaussian basis sets with density fitting. Elements beyond Kr have scalar-relativistic core potentials, and lighter ones no relativity.", "search": "The learned potential OrbMol-v2 searched each molecule's shapes, conformers and spins. It sought the path from random guesses with the bonds half made, and by drawing the free molecules together, and followed each saddle down on both sides. Isomers of one complex are taken to interconvert freely.", "structures": "The lowest few forms of each molecule and the lowest path's saddles were relaxed in ωB97X-D3(BJ), in def2-TZVP with def2-SVP on C and H. So were that path's intermediates, and the reactants' complex and the deepest one where the potential binds them by over 34 kJ/mol, in one whole spin. That functional also gave the harmonic vibrations (by finite differences), the dipoles, the Mayer bond orders and the Hirshfeld charges, whose free atoms are spherical, spin-restricted Hartree–Fock ones.", "energies": "Single points on those structures in def2-TZVPD, with no counterpoise correction. ωB97M-V is the main method, and each molecule has the spin that is lowest in it. Open shells are unrestricted, and so is a singlet saddle, pair's complex or molecule with a partly filled d shell, where ωB97X-D3(BJ) finds that lower. Those states were tested for stability only in that functional, from which the others start. The d⁰ molecules of Cr, Ru and Os were tested too, unless a doubt says otherwise, but are taken as open shells only where all four functionals prefer that by 8 kJ/mol or more, since exact exchange favours it. Other singlet molecules are restricted and untested. r²SCAN has no exact exchange, and usually puts barriers too low. Spin–orbit coupling is left out, but for the levels of free O, OH and halogen atoms, which are from separate first-order PBE0 runs in our DFT code.", "CCSD(T)": "On restricted Hartree–Fock orbitals with a frozen core, in def2-TZVPP, plus MP2's change on going to def2-QZVPP. It isn't extrapolated to a complete basis. Transition metals' outer s and p shells, and the d shells of Ga to Br and In to I, are correlated in these valence bases with no counterpoise correction, which overbinds their saddles and complexes (by up to 26 kJ/mol, or 39%, in a few tests in MP2).", "thermal_terms": "Ideal gases at 1 bar, of rigid rotors with unscaled harmonic vibrations, each in one conformer. The entropy of modes under about 100 cm⁻¹ is damped by Grimme's formula. All the methods share these terms.", "rates": "Transition-state theory from the free reactants over each saddle, with Eckart's tunnelling. That is in series with their meeting, as hard spheres 5 Å across, and with the products' parting, by detailed balance with such a meeting (or for a single product, with its falling apart at kT/h). They're forward rates, in the limit of high pressure, with any complex in a steady state. An error of 10 kJ/mol changes one eightfold at 300 °C. The shared entropies' error can be tenfold too, and isn't in the spread."}, "known_errors": ["Against measurements on small molecules, ωB97M-V missed three of our five marks. Its reaction enthalpies are off by 7 kJ/mol on average (8%) in 27 cases with no transition metal, which passed, and by 20 (24%) in 14 with one, which missed. Its 16 rates of abstraction are off threefold on average, which passed. Its 12 other rates are off twentyfold, and their changes between like cases by 106%, which missed. The worst are its only two of transition metals: Ti(NMe2)4 with NH3 is ten million times too slow, for no known reason, and Fe(CO)4 with H2, which changes spin, 20,000 times too fast. Its 20 activation energies are off by 7 kJ/mol (42%), which missed. In that order CCSD(T), which lacks that Ti case, is off by 6%, 16%, elevenfold, eightfold and 21%. Four more cases have no calculated rate. Nearly all the rates are of silanes and germanes, and none is of Mo, W, Ru, Rh or Ir, nor of an exchange between centres, a silylation, an addition to an oxo or a transfer of O.", "In 47 random cases with a rate, most of them small, a separate search from other random starts gave one over ten times higher in 1 (2%), by 300,000 times, and over ten times lower in 2.", "DFT refines only the potential's lowest saddle for a stage, unless that fails. ", "No site's model was checked against a measurement on a surface. So a small difference between two sites may be chance."], "molecules": {"MoO2Br2": {"spin": "singlet", "reacting_bonds": ["Mo–Br 2.38 Å, order 1.03"], "charges_e": ["Mo +0.83"], "dipole_D": 1.25, "symmetry_number": 2}, "Si(OH)(NH2)3": {"spin": "singlet", "reacting_bonds": ["H–O 0.96 Å, order 0.94"], "dipole_D": 1.44, "symmetry_number": 1}, "MoO2(OSi(NH2)3)Br": {"spin": "singlet", "reacting_bonds": ["Mo–O 1.89 Å, order 0.86"], "charges_e": ["Mo +0.89"], "dipole_D": 6.37, "symmetry_number": 1}, "HBr": {"spin": "singlet", "reacting_bonds": ["H–Br 1.42 Å, order 0.99"], "dipole_D": 0.95, "symmetry_number": 1}}, "reaction_enthalpy_at_298_K_kJ_mol": {"ωB97M-V": -12.7, "PW6B95-D3(BJ)": -8.4, "PBE0-D3(BJ)": -6.7, "r²SCAN-D4": -8.6, "CCSD(T)": -7.5, "range": "6.0 kJ/mol, 68% of their mean size", "signs": "agree"}, "of_which_zero_point_kJ_mol": -8.1, "reaction_entropy_at_298_K_J_mol_K": -41.6, "ωB97M-V_reaction_free_energy_at_1_bar_kJ_mol": {"100 °C": 3.3, "200 °C": 8.1, "300 °C": 13.0, "400 °C": 18.0}, "paths": [{"whole_spin": "singlet", "tries": 224, "path": "The lowest found. A lower one may exist.", "stages": [{"saddle_between": "the reactants' complex and the products' complex, by descents in DFT", "imaginary_mode_cm-1": "535i", "enthalpy_over_the_free_reactants_at_298_K_kJ_mol": {"ωB97M-V": -7.7, "PW6B95-D3(BJ)": -5.4, "PBE0-D3(BJ)": -12.8, "r²SCAN-D4": -16.0, "range": "10.6 kJ/mol, 101% of their mean size", "signs": "agree"}, "of_which_zero_point_kJ_mol": -5.4, "entropy_at_298_K_J_mol_K": -205.3, "parting": ["Mo–Br 3.41 Å, order 0.20", "H–O 1.34 Å, order 0.25"], "forming": ["Mo–O 2.10 Å, order 0.53", "H–Br 1.59 Å, order 0.67"], "other_bonds_between_the_two": ["Mo–N 2.24 Å, order 0.51"], "charge_on_the_first_reactants_atoms_e": -0.19, "structure_Å": "Mo 0.00 0.00 0.00; Br -1.39 1.72 -0.97; Br 2.62 2.04 -0.77; O 0.54 -0.85 -1.32; O -1.03 -1.00 0.84; N 0.82 -0.19 3.68; H 0.03 -0.81 3.52; H 0.71 0.32 4.54; Si 1.60 0.53 2.37; N 2.98 1.34 2.88; H 3.43 2.03 2.29; H 3.56 1.03 3.64; N 1.77 -0.77 1.15; H 2.57 -0.65 0.53; H 1.71 -1.74 1.43; O 0.72 1.46 1.32; H 1.58 1.99 0.43"}], "lowest_complexes_found": [{"what": "the reactants' complex", "enthalpy_over_the_free_reactants_at_298_K_kJ_mol": {"ωB97M-V": -89.8, "PW6B95-D3(BJ)": -85.4, "PBE0-D3(BJ)": -81.2, "r²SCAN-D4": -74.4, "range": "15.4 kJ/mol, 19% of their mean size", "signs": "agree"}, "entropy_at_298_K_J_mol_K": -195.8, "parting": ["Mo–Br 2.53 Å, order 0.86", "H–O 0.96 Å, order 0.91"], "forming": ["Mo–O 2.43 Å, order 0.22", "H–Br 3.09 Å, order 0.00"], "other_bonds_between_the_two": ["Mo–N 2.35 Å, order 0.38"], "charge_on_the_first_reactants_atoms_e": -0.28}]}], "rates": {"°C": [100, 200, 300, 400], "log10_rate_constant_cm3_per_molecule_and_s": {"ωB97M-V": [-16.2, -16.4, -16.5, -16.6], "PW6B95-D3(BJ)": [-16.5, -16.6, -16.7, -16.7], "PBE0-D3(BJ)": [-15.5, -15.8, -16.0, -16.2], "r²SCAN-D4": [-15.0, -15.5, -15.7, -15.9], "range": [1.5, 1.1, 1.0, 0.8]}, "ωB97M-V_log10_chance_per_collision": [-6.6, -6.9, -7.0, -7.1], "ωB97M-V_limited_at_300_°C_by": "a saddle", "ωB97M-V_tunnelling_factor_at_the_highest_saddle": [1.0, 1.0, 1.0, 1.0]}, "doubts": ["Some of these results are doubtful; see the notes after them."], "notes_on_the_results": {"doubts": ["In the product the new group has bent back and binds the metal again (Mo–N 2.51 Å, order 0.29), which lowers its enthalpy and entropy. A surface may not allow that, unless it's by a neighbouring group of the site itself.", "The highest saddle is also held by another of the model's groups (Mo–N 2.24 Å, order 0.51). Unless that is a neighbouring group of the site itself, a surface may not offer it, so the saddle may lie too low."]}, "run_times": ["search over shapes, conformers and spins, with the learned potential OrbMol-v2, 4 runs (2 to 15 atoms): 14 to 63 s each on 4 vCPUs (AMD EPYC, Intel Xeon).", "ωB97X-D3(BJ) relaxations and vibrations, and single points in four functionals, in PySCF, 2 runs (5 to 12 atoms): 212 to 280 s each on 8 vCPUs (AMD EPYC).", "ωB97X-D3(BJ) relaxations and vibrations, and single points in four functionals, in PySCF (15 atoms): 1,812 s on 16 vCPUs (AMD EPYC).", "ωB97X-D3(BJ) relaxations and vibrations, and single points in four functionals, in PySCF (2 atoms): 10 s on 4 vCPUs (AMD EPYC).", "search for a reaction's path, with the learned potential OrbMol-v2, 2 runs (17 atoms): 528 to 555 s each on 16 vCPUs (AMD EPYC).", "ωB97X-D3(BJ) saddle search and vibrations, and single points in four functionals, in PySCF (17 atoms): 5,404 s on 16 vCPUs (AMD EPYC).", "ωB97X-D3(BJ) relaxation of a complex, its vibrations, and single points in four functionals, in PySCF (17 atoms): 2,637 s on 16 vCPUs (AMD EPYC).", "CCSD(T) in a triple-zeta basis, and MP2 in that and a quadruple-zeta one, in PySCF, 2 runs (5 to 12 atoms): 577 to 796 s each on 8 vCPUs (AMD EPYC).", "CCSD(T) in a triple-zeta basis, and MP2 in that and a quadruple-zeta one, in PySCF (15 atoms): 4,741 s on 32 vCPUs (AMD EPYC).", "CCSD(T) in a triple-zeta basis, and MP2 in that and a quadruple-zeta one, in PySCF (2 atoms): 6 s on 4 vCPUs (AMD EPYC)."]}